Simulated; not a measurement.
{"series": "Wet etching by HO₂⁻, as an oxidant, with 3 further water molecules: Si–H, with H or SiH₃ on the centre", "what_changes": "the number of SiH₃ groups on the centre", "about": "These values are gathered from the members' own records, and the series may have further members that aren't given here. A pair of members is compared in the methods that have both. The methods disagree on it if two put it in opposite orders, each by more than any stated margin, and it's otherwise too close to tell if one is within that margin. Signs are counted likewise. A percentage is null where the mean size is within the margin. Agreement between methods doesn't show that they're right.", "quantities": [{"quantity": "the free-energy barrier at 25 °C, in kJ/mol, as the largest rise from the separate reactants, their complex or an intermediate", "methods_and_checks": ["Each cluster is a free molecule, whose name gives the bond that breaks after a dash, or as atoms 1 and 2 of its SMILES, and one step's rate isn't a film's etch rate. The functionals' values are def2-TZVPD single points by PySCF 2.15.1, in SMD water unless another continuum is named, on B3LYP-D4's structures, which a learned potential proposed, and with B3LYP-D4's vibrations. Any CCSD(T) is Psi4 1.11's DLPNO, with MP2's correction to the basis limit and ωB97M-V's solvation. The separate reactants are the cluster alone, and the etchant with its waters, each at 1 mol/L but for water, which is pure. Every method's barrier is along the path whose top is the lowest found by ωB97M-V, though it may start from a minimum beside that path, and every method's highest free energy is on that same path, which needn't be the lowest by the other methods. These calculations missed their check against measurements. ωB97M-V's barriers are 13 kJ/mol (17%) off on average for molecules in water, and order 49 of 53 clearly different pairs rightly, but its differences are about as far off as the measured ones are large. Against films' etch rates it's 27 kJ/mol (30%) off for Si, Ge and their compounds, and 44 (54%) too low for metals' oxides. It orders only 24 of 35 clear pairs of films rightly, and wrongly makes nitride faster than silica in dilute HF, and Ge slower than Si in H₂O₂.", "In our oxidations by peroxides, ωB97M-V is on average 14 kJ/mol (about 12% of the barrier) above CCSD(T) at 100 highest saddles whose O–O is over 1.7 Å, by up to 49, but on average level with it at 292 shorter ones. So a barrier with a long O–O is probably too high, and its choice between two mechanisms with unlike O–O lengths is unreliable.", "The products' complex is the lowest oxidised form that was found, which may lie further steps beyond the last saddle."], "members": [{"member": "SiH₃–H", "note": "Oxidation in several steps.", "ωB97M-V": 95.7, "PBE0-D3(BJ)": 79.9, "r²SCAN-D4": 48.9, "LC-ωPBE-D3(BJ)": 118.3, "CCSD(T)": 83.9, "ωB97M-V in C-PCM": 88.5}, {"member": "SiH₂(SiH₃)–H", "note": "Oxidation in several steps.", "ωB97M-V": 97.9, "PBE0-D3(BJ)": 81.6, "r²SCAN-D4": 50.5, "LC-ωPBE-D3(BJ)": 121.4, "CCSD(T)": 84.7, "ωB97M-V in C-PCM": 90.6}, {"member": "SiH(SiH₃)₂–H", "note": "Oxidation in several steps.", "ωB97M-V": 98.9, "PBE0-D3(BJ)": 82.1, "r²SCAN-D4": 50.6, "LC-ωPBE-D3(BJ)": 123.2, "CCSD(T)": 85.2, "ωB97M-V in C-PCM": 91.5}, {"member": "Si(SiH₃)₃–H", "note": "Oxidation in several steps.", "ωB97M-V": 104.4, "PBE0-D3(BJ)": 89.0, "r²SCAN-D4": 57.5, "LC-ωPBE-D3(BJ)": 131.0, "CCSD(T)": 91.8, "ωB97M-V in C-PCM": 97.8}], "agreement": {"margin": 4.0, "all methods": {"on_each_member's_sign": {"agree": 4, "disagree": 0}, "on_each_pair's_order": {"agree": 3, "disagree": 0, "too_close_to_tell": 3}}, "PBE0-D3(BJ) against ωB97M-V": {"on_each_member's_sign": {"agree": 4, "disagree": 0}, "on_each_pair's_order": {"agree": 3, "disagree": 0, "too_close_to_tell": 3}, "mean_difference": -16.1, "mean_absolute_difference_as_percent_of_the_mean_size": 16.2, "mean_absolute_difference_in_changes_between_members_as_percent_of_their_mean_size": 17.3}, "r²SCAN-D4 against ωB97M-V": {"on_each_member's_sign": {"agree": 4, "disagree": 0}, "on_each_pair's_order": {"agree": 3, "disagree": 0, "too_close_to_tell": 3}, "mean_difference": -47.4, "mean_absolute_difference_as_percent_of_the_mean_size": 47.7, "mean_absolute_difference_in_changes_between_members_as_percent_of_their_mean_size": 18.5}, "LC-ωPBE-D3(BJ) against ωB97M-V": {"on_each_member's_sign": {"agree": 4, "disagree": 0}, "on_each_pair's_order": {"agree": 3, "disagree": 0, "too_close_to_tell": 3}, "mean_difference": 24.2, "mean_absolute_difference_as_percent_of_the_mean_size": 24.4, "mean_absolute_difference_in_changes_between_members_as_percent_of_their_mean_size": 47.2}, "CCSD(T) against ωB97M-V": {"on_each_member's_sign": {"agree": 4, "disagree": 0}, "on_each_pair's_order": {"agree": 3, "disagree": 0, "too_close_to_tell": 3}, "mean_difference": -12.8, "mean_absolute_difference_as_percent_of_the_mean_size": 12.9, "mean_absolute_difference_in_changes_between_members_as_percent_of_their_mean_size": 23.2}, "ωB97M-V in C-PCM against ωB97M-V": {"on_each_member's_sign": {"agree": 4, "disagree": 0}, "on_each_pair's_order": {"agree": 3, "disagree": 0, "too_close_to_tell": 3}, "mean_difference": -7.13, "mean_absolute_difference_as_percent_of_the_mean_size": 7.2, "mean_absolute_difference_in_changes_between_members_as_percent_of_their_mean_size": 9.2}}}, {"quantity": "the path's highest free energy above the separate reactants at 25 °C, in kJ/mol", "methods_and_checks": ["Each cluster is a free molecule, whose name gives the bond that breaks after a dash, or as atoms 1 and 2 of its SMILES, and one step's rate isn't a film's etch rate. The functionals' values are def2-TZVPD single points by PySCF 2.15.1, in SMD water unless another continuum is named, on B3LYP-D4's structures, which a learned potential proposed, and with B3LYP-D4's vibrations. Any CCSD(T) is Psi4 1.11's DLPNO, with MP2's correction to the basis limit and ωB97M-V's solvation. The separate reactants are the cluster alone, and the etchant with its waters, each at 1 mol/L but for water, which is pure. Every method's barrier is along the path whose top is the lowest found by ωB97M-V, though it may start from a minimum beside that path, and every method's highest free energy is on that same path, which needn't be the lowest by the other methods. These calculations missed their check against measurements. ωB97M-V's barriers are 13 kJ/mol (17%) off on average for molecules in water, and order 49 of 53 clearly different pairs rightly, but its differences are about as far off as the measured ones are large. Against films' etch rates it's 27 kJ/mol (30%) off for Si, Ge and their compounds, and 44 (54%) too low for metals' oxides. It orders only 24 of 35 clear pairs of films rightly, and wrongly makes nitride faster than silica in dilute HF, and Ge slower than Si in H₂O₂.", "In our oxidations by peroxides, ωB97M-V is on average 14 kJ/mol (about 12% of the barrier) above CCSD(T) at 100 highest saddles whose O–O is over 1.7 Å, by up to 49, but on average level with it at 292 shorter ones. So a barrier with a long O–O is probably too high, and its choice between two mechanisms with unlike O–O lengths is unreliable.", "The products' complex is the lowest oxidised form that was found, which may lie further steps beyond the last saddle."], "members": [{"member": "SiH₃–H", "ωB97M-V": 95.7, "PBE0-D3(BJ)": 79.9, "r²SCAN-D4": 48.9, "LC-ωPBE-D3(BJ)": 118.3, "CCSD(T)": 83.9, "ωB97M-V in C-PCM": 88.5}, {"member": "SiH₂(SiH₃)–H", "ωB97M-V": 97.9, "PBE0-D3(BJ)": 81.6, "r²SCAN-D4": 50.5, "LC-ωPBE-D3(BJ)": 121.4, "CCSD(T)": 84.7, "ωB97M-V in C-PCM": 90.6}, {"member": "SiH(SiH₃)₂–H", "ωB97M-V": 98.9, "PBE0-D3(BJ)": 82.1, "r²SCAN-D4": 50.6, "LC-ωPBE-D3(BJ)": 123.2, "CCSD(T)": 85.2, "ωB97M-V in C-PCM": 91.5}, {"member": "Si(SiH₃)₃–H", "ωB97M-V": 104.4, "PBE0-D3(BJ)": 89.0, "r²SCAN-D4": 57.5, "LC-ωPBE-D3(BJ)": 131.0, "CCSD(T)": 91.8, "ωB97M-V in C-PCM": 97.8}], "agreement": {"margin": 4.0, "all methods": {"on_each_member's_sign": {"agree": 4, "disagree": 0}, "on_each_pair's_order": {"agree": 3, "disagree": 0, "too_close_to_tell": 3}}, "PBE0-D3(BJ) against ωB97M-V": {"on_each_member's_sign": {"agree": 4, "disagree": 0}, "on_each_pair's_order": {"agree": 3, "disagree": 0, "too_close_to_tell": 3}, "mean_difference": -16.1, "mean_absolute_difference_as_percent_of_the_mean_size": 16.2, "mean_absolute_difference_in_changes_between_members_as_percent_of_their_mean_size": 17.3}, "r²SCAN-D4 against ωB97M-V": {"on_each_member's_sign": {"agree": 4, "disagree": 0}, "on_each_pair's_order": {"agree": 3, "disagree": 0, "too_close_to_tell": 3}, "mean_difference": -47.4, "mean_absolute_difference_as_percent_of_the_mean_size": 47.7, "mean_absolute_difference_in_changes_between_members_as_percent_of_their_mean_size": 18.5}, "LC-ωPBE-D3(BJ) against ωB97M-V": {"on_each_member's_sign": {"agree": 4, "disagree": 0}, "on_each_pair's_order": {"agree": 3, "disagree": 0, "too_close_to_tell": 3}, "mean_difference": 24.2, "mean_absolute_difference_as_percent_of_the_mean_size": 24.4, "mean_absolute_difference_in_changes_between_members_as_percent_of_their_mean_size": 47.2}, "CCSD(T) against ωB97M-V": {"on_each_member's_sign": {"agree": 4, "disagree": 0}, "on_each_pair's_order": {"agree": 3, "disagree": 0, "too_close_to_tell": 3}, "mean_difference": -12.8, "mean_absolute_difference_as_percent_of_the_mean_size": 12.9, "mean_absolute_difference_in_changes_between_members_as_percent_of_their_mean_size": 23.2}, "ωB97M-V in C-PCM against ωB97M-V": {"on_each_member's_sign": {"agree": 4, "disagree": 0}, "on_each_pair's_order": {"agree": 3, "disagree": 0, "too_close_to_tell": 3}, "mean_difference": -7.13, "mean_absolute_difference_as_percent_of_the_mean_size": 7.2, "mean_absolute_difference_in_changes_between_members_as_percent_of_their_mean_size": 9.2}}}]}